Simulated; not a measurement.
{"material": "amorphous Ge₃₀Sb₁₃Se₄₄.₅S₁₂.₅", "family": "chalcogenide glasses", "design": {"Ge": 30, "As": 0, "Sb": 13, "Si": 0, "Ga": 0, "chalcogens": {"Se": 78, "S": 22}}, "nominal_atomic_percent": {"Ge": 30, "Sb": 13, "Se": 44.46, "S": 12.54}, "method": "One small cell of this glass, which a learned potential quenched from the melt. r²SCAN-D3 in the DFT code relaxed the atoms without spin, in a cell whose volume the potential had set, and HSE06 was run on the result. A gap lies between a cell's highest filled and lowest empty levels at Γ. The gap without tail states leaves about four orbitals per hundred atoms out of each band. The formation energy is from the elements' crystals, with no correction. The quench is many orders of magnitude faster than any real melt's, and the glass has no hydrogen or pores, so a deposited film may be denser or lighter. This composition may crystallise or unmix when it is really melted. In tests r²SCAN-D3 lowered the potential's resting cells by 20 to 75 meV/atom, so the potential's structures are approximate.", "check_against_measurements": "None of these values has been checked against measurements.", "atoms_in_the_cell": {"Ge": 24, "S": 10, "Sb": 10, "Se": 35}, "shows_crystalline_order": false, "formation_energy_ev_per_atom": -0.178, "r2scan_gap_ev": 0.683, "r2scan_gap_without_tail_states_ev": 1.507, "hse06_gap_ev": 1.043, "hse06_gap_without_tail_states_ev": 1.934, "relaxation": {"converged": true, "steps": 16, "energy_change_ev": -1.713, "largest_force_left_ev_per_angstrom": 0.046}, "structure_from_the_learned_potential": {"cubic_cell_side_angstrom": 13.154, "positions_angstrom": {"Ge": [[9.067, 7.641, 7.878], [11.782, 6.899, 2.757], [4.2, 2.939, 5.993], [1.677, 5.269, 3.84], [5.013, 8.955, 1.014], [9.144, 1.033, 4.864], [8.022, 13.018, 1.463], [1.35, 8.225, 1.058], [11.985, 4.467, 10.204], [9.021, 5.388, 12.709], [4.605, 6.584, 1.863], [3.862, 8.654, 8.795], [8.602, 4.499, 10.279], [2.294, 5.575, 10.796], [1.766, 1.879, 3.378], [10.27, 12.081, 4.237], [11.406, 12.202, 12.607], [8.185, 3.675, 2.993], [12.802, 10.066, 1.872], [12.538, 12.473, 2.722], [4.652, 3.111, 9.852], [10.0, 11.232, 9.603], [8.385, 7.98, 3.994], [3.156, 10.383, 6.138]], "S": [[1.365, 0.286, 1.9], [2.049, 3.792, 2.229], [11.165, 0.425, 1.183], [10.272, 10.706, 6.054], [12.918, 6.549, 0.883], [1.795, 7.916, 10.076], [8.562, 6.402, 5.786], [9.361, 9.364, 10.674], [6.181, 6.979, 3.605], [11.894, 8.948, 3.629]], "Sb": [[3.766, 10.843, 2.526], [1.342, 0.338, 6.585], [0.046, 7.195, 8.515], [12.704, 11.133, 9.233], [1.074, 1.742, 10.433], [6.028, 6.246, 6.016], [6.913, 9.36, 10.935], [4.249, 12.092, 11.972], [8.4, 11.528, 7.372], [6.472, 2.946, 13.058]], "Se": [[9.052, 3.041, 0.54], [10.276, 3.487, 8.908], [7.269, 9.271, 0.422], [3.835, 1.241, 4.364], [3.283, 2.505, 11.743], [7.001, 2.536, 10.451], [11.202, 9.927, 0.103], [3.75, 9.499, 12.18], [7.454, 6.168, 9.074], [11.528, 6.762, 10.49], [4.325, 5.396, 9.396], [7.057, 9.132, 7.595], [2.95, 8.059, 6.525], [0.445, 12.325, 11.517], [0.803, 4.607, 8.797], [2.774, 4.834, 5.928], [12.593, 3.036, 11.989], [5.077, 10.743, 4.75], [3.388, 11.128, 8.371], [8.635, 1.1, 7.15], [6.544, 11.925, 10.768], [8.609, 11.079, 2.856], [6.535, 5.512, 12.868], [9.493, 6.438, 2.281], [6.423, 3.7, 5.719], [5.22, 12.627, 1.233], [4.158, 1.657, 8.042], [12.311, 0.221, 8.028], [12.552, 5.409, 4.449], [1.099, 11.255, 5.239], [9.75, 13.041, 11.142], [0.058, 1.973, 5.007], [10.198, 3.037, 4.249], [7.167, 1.204, 3.463], [2.478, 7.508, 3.237]]}}, "structure_relaxed_by_dft": {"cubic_cell_side_angstrom": 13.154, "positions_angstrom": {"Ge": [[9.166, 7.628, 7.931], [11.633, 6.846, 2.867], [4.26, 3.073, 5.896], [1.563, 5.294, 3.852], [5.326, 8.64, 1.187], [9.437, 1.143, 4.566], [7.904, 12.831, 1.431], [1.276, 7.737, 0.706], [11.884, 4.444, 10.121], [8.938, 5.407, 12.816], [4.951, 6.326, 2.328], [3.864, 8.707, 8.894], [8.503, 4.631, 10.361], [2.06, 5.693, 10.806], [1.641, 1.84, 3.454], [10.508, 12.109, 4.055], [11.343, 12.266, 12.485], [8.08, 3.677, 2.883], [12.98, 9.813, 1.562], [12.598, 12.156, 2.501], [4.462, 3.247, 9.811], [9.87, 11.443, 9.442], [8.499, 7.996, 4.43], [3.148, 10.386, 6.258]], "S": [[1.5, 0.003, 2.192], [1.648, 3.716, 2.253], [11.389, 0.377, 1.113], [10.579, 10.929, 5.98], [12.632, 6.3, 0.986], [1.73, 8.031, 10.067], [8.635, 6.13, 6.023], [9.272, 9.518, 10.398], [6.119, 7.532, 4.066], [11.869, 8.994, 3.365]], "Sb": [[3.991, 10.492, 2.647], [1.364, 0.193, 6.522], [13.011, 7.285, 8.646], [12.583, 11.178, 9.088], [0.974, 1.658, 10.271], [6.198, 6.497, 6.438], [6.842, 9.433, 10.92], [4.235, 11.905, 12.157], [8.525, 11.824, 7.076], [6.44, 2.84, 12.96]], "Se": [[8.954, 2.925, 0.396], [10.115, 3.823, 8.725], [7.508, 9.009, 0.283], [3.776, 1.327, 4.358], [3.184, 2.472, 11.675], [6.809, 2.649, 10.3], [11.384, 9.945, 12.838], [3.85, 9.343, 12.486], [7.433, 6.503, 9.37], [11.687, 6.697, 10.848], [4.211, 5.567, 9.58], [7.236, 9.035, 7.243], [3.064, 8.077, 6.598], [0.437, 12.33, 11.353], [0.621, 4.695, 8.653], [2.669, 4.83, 5.91], [12.488, 2.909, 11.843], [5.027, 11.036, 4.948], [3.504, 11.194, 8.456], [9.137, 1.24, 6.892], [6.485, 12.061, 10.943], [8.897, 10.966, 2.722], [6.43, 5.415, 12.964], [9.335, 6.432, 2.539], [6.438, 3.778, 5.791], [5.164, 12.501, 1.429], [3.9, 1.857, 7.993], [12.343, 0.323, 8.03], [12.578, 5.678, 4.757], [0.97, 11.018, 5.453], [9.747, 0.051, 11.059], [13.081, 1.776, 5.054], [10.27, 3.204, 3.853], [7.302, 1.07, 3.465], [2.481, 7.345, 2.986]]}}, "run_times": ["a learned potential's quench at 0.5 K/ps in LAMMPS, 4 melts to a run, 4 runs (399 to 400 atoms): 6,016 to 7,805 s each on 4 vCPUs (AMD EPYC).", "a learned potential's quench of 6 small cells in LAMMPS (79 atoms): 292 s on 4 vCPUs (AMD EPYC).", "r²SCAN-D3 relaxation, 6 runs (78 to 82 atoms): 146 to 505 s each on 16 vCPUs (AMD EPYC).", "r²SCAN-D3 single point, 6 runs (78 to 82 atoms): 10 to 22 s each on 16 vCPUs (AMD EPYC, Intel Xeon).", "HSE06 single point, 6 runs (78 to 82 atoms): 27 to 70 s each on 16 vCPUs (AMD EPYC, Intel Xeon)."]}